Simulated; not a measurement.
{"material": "Pnma ZrGe(010) on Pnma YAlO₃(001)", "family": "metals on semiconductors and insulators", "design": {"substrate": "YAlO3", "film": "ZrGe", "fit": 1}, "method": "One abrupt interface between two stoichiometric slabs in vacuum, at 0 K, with the film strained to the substrate. Indices are on the axes of each space group's standard setting. Each crystal was relaxed beforehand in r²SCAN+rVV10 in VASP. The learned potential PET-MAD ranked its faces and endings, and with D3 chose the arrangement, and but for magnetic metals and some other magnets set the film's thinning and inner displacements and each slab's far face, which DFT holds as they are. r²SCAN+rVV10 in our DFT code (PAW, 480 eV, dipole correction) relaxed up to 6 Å on each side of the interface, and the same atoms of each slab alone, for up to three pairs of endings. The values are those of the pair with the highest work of separation less the cost of its two cuts, which is the potential's less what the bare slabs gain in DFT. Band edges are those of the unstrained bulk crystals in HSE06, plus any spin–orbit shift from r²SCAN in VASP, lined up by the atoms' potentials in each slab's middle, and followed to the interface along any field there.", "check_against_measurements": {"summary": "The barriers were compared with published measurements on 249 pairs, whatever face was measured and with a pair's two barriers related by its measured gap, and were 0.45 eV off for electrons and 0.53 for holes (root mean square), with the largest misses on wide gaps. Their differences between two substrates under one metal beat predicting none, though for electrons only narrowly without the gaps of over 5 eV, but those between two metals on one substrate didn't: they were 0.44 eV off against 0.38, though 70% of those measured at 0.2 eV or more had the right sign. The works were compared with those of 62 pairs, mostly from liquid drops on ceramics or glass and then raised by 28% (the median by which the solid metals' calculated surface energies exceed their liquids' measured surface tensions), and were 0.76 J/m² too high on average, most of all on nitrides, SiC and diamond, and their differences were worse than predicting none (1.04 against 0.54 J/m²). The dipole is unchecked. Where two metals' barriers were calculated to differ by 0.65 eV or more, the measured difference was typically a third of that, so a ranking of metals is the calculation's, and may not hold in real contacts. The 25 electron barriers that were calculated at 0.6 eV or less, with 1.5 eV or more for holes, were 0.5 eV too low on average. About a fifth of the library was added after this comparison: most of its magnets, ordered alloys and semimetals, every crystal of over 24 atoms, and those with Pr, Nd or a noble gas. Eleven electron barriers with those metals, seven of them Cr's, were then 0.77 eV off, or 0.43 without Cr on BN, which was 2.2 eV too low. Three more were stopped unfinished.", "properties": {"electron barrier": {"bar": "missed, with an error in a change of substrate of 0.63 eV, against a bar of 0.40 and 1.31 for predicting no change", "least_change_taken_as_resolved": "0.65 eV"}, "hole barrier": {"bar": "missed, with an error in a change of substrate of 0.80 eV, against a bar of 0.40 and 1.71 for predicting no change", "least_change_taken_as_resolved": "0.8 eV"}}, "failed": {"a barrier's change between two metals on one substrate": "an error of 0.44 eV, against a bar of 0.40 and 0.38 for predicting no change", "work of separation": "an error in a change of 1.04 J/m², against a bar of 0.45 and 0.54 for predicting no change"}}, "known_limit": "Against measurements of liquid metals on crystals with a gap, this method's works of separation did worse than predicting no change. They are those of ideal, clean faces, and can be many times the measured ones, above all on diamond, SiC and nitrides.", "warnings": ["Nothing tests how far the two crystals would react in time, or whether this interface could be grown. Other faces, endings or oxygen contents can give very different values."], "substrate": {"formula": "YAlO3", "space_group": "Pnma", "lattice_lengths_A": [5.308, 7.359, 5.168], "face": "(001)", "cells_in_the_ending": 1, "outer_planes_before_relaxing": "O₂, O at 0.6 Å, Y₂Al₂ at 1.1 Å, O at 1.5 Å", "on_the_relaxed_bare_face": "each element's outermost atom lies at a depth of 0.0 Å for O, 0.8 Å for Y and 1.0 Å for Al", "hse06_gap_eV": 7.36, "r2scan_rvv10_gap_without_spin_orbit_coupling_eV": 6.24, "spin_orbit_coupling_included": true, "bare_ionisation_energy_eV": 7.68, "bare_electron_affinity_eV": 0.32}, "film": {"formula": "ZrGe", "space_group": "Pnma", "lattice_lengths_A": [7.081, 3.903, 5.399], "face": "(010)", "cells_in_the_ending": 1, "outer_planes_before_relaxing": "Zr₂Ge₂, Zr₂Ge₂ at 2.0 Å", "on_the_relaxed_bare_face": "each element's outermost atom lies at a depth of 0.0 Å for Ge and 0.3 Å for Zr", "note": "The lattice lengths are the unstrained crystal's, and the bare levels the strained film's.", "bare_work_function_eV": 3.59}, "fit": "1 cell of ZrGe(010) on 1 of YAlO₃(001), with [001] along [100], in 39.1 Å² and 94 atoms; the film is strained by +3.9% and −1.7% in the plane and −1.1% along its normal", "values": {"electron_barrier_eV": 2.91, "hole_barrier_eV": 4.45, "work_of_separation_J_per_m2": 2.01, "shortest_distance_across_A": 2.08, "interface_dipole_eV": 0.36}, "standard_errors": {}, "definitions": {"electron_barrier_eV": "The substrate's conduction edge less the Fermi level.", "hole_barrier_eV": "The Fermi level less the substrate's valence edge.", "work_of_separation_J_per_m2": "The energy to part the interface into two relaxed slabs, with the film still strained.", "shortest_distance_across_A": "The shortest distance between an atom of the substrate and one of the film.", "interface_dipole_eV": "How far joining raises the film's levels against the substrate's, from where a common vacuum level puts them."}, "search": ["the learned potential PET-MAD, with D3's dispersion, relaxed 72 placings of 4 pairs of endings, and has a work of separation of 2.15 J/m² for this one", "YAlO₃ ends, before relaxing and in one cell of its face, in O₂, O at 0.6 Å, Y₂Al₂ at 1.1 Å, O at 1.5 Å", "ZrGe ends, before relaxing and in one cell of its face, in Zr₂Ge₂, Zr₂Ge₂ at 2.0 Å"], "other_endings": ["in the same DFT with YAlO₃ ending in O, O at 0.5 Å, O at 1.1 Å, Y₂Al₂ at 1.5 Å (the cut goes through a plane of O₂, and leaves it partly filled, with O), which ranks 0.23 J/m² behind: electron barrier 2.47 eV, hole barrier 4.89 eV, dipole +0.28 eV and work of separation 1.93 J/m², with a bare ionisation energy of 8.20 eV for YAlO₃ and Zr–O nearest across (its joined cell's furthest atom, of O, moved 0.84 Å)", "in the same DFT with ZrGe ending in ZrGe, Zr₂Ge₂ at 2.0 Å (the cut goes through a plane of Zr₂Ge₂, and leaves it partly filled, with ZrGe), which ranks 0.68 J/m² behind: electron barrier 3.23 eV, hole barrier 4.13 eV, dipole +0.21 eV and work of separation 1.52 J/m², with a bare work function of 3.77 eV for ZrGe and Zr–O nearest across (its joined cell's furthest atom, of Y, moved 0.67 Å)"], "bonding": "shortest distance across 2.08 Å (Zr–O, the film's atom first); contacts within 1.17 times their covalent radii and 0.7 Å of both atoms' shortest: Zr–O 5.1 per nm² at 2.08–2.14 Å, Ge–Y 5.1 per nm² at 2.94–3.14 Å", "structure": {"cell_A": [[5.308, 0.0, 0.0], [0.0, 7.359, 0.0], [0.0, 0.0, 43.2]], "symbols": "O O O Y Al Al Y O O O O O O Y Al Al Y O O O O O O Y Al Al Y O O O O O O Y Al Al Y O O O O O O Y Al Al Y O O O O O O Y Al Al Y O O O O O O Y Al Al Y O O O Zr Zr Ge Ge Zr Zr Ge Ge Zr Zr Ge Ge Zr Zr Ge Ge Zr Zr Ge Ge Zr Zr Ge Ge", "substrate_atoms": 70, "positions_from_the_learned_potential_A": [[1.72, 3.55, 7.09], [1.72, 0.13, 7.09], [0.02, 5.52, 7.63], [2.77, 1.84, 7.93], [0.16, 7.31, 8.05], [0.16, 3.72, 8.05], [2.43, 5.52, 7.9], [5.1, 1.84, 8.12], [3.79, 3.95, 9.02], [3.79, 7.08, 9.02], [1.08, 3.96, 9.61], [1.08, 7.08, 9.61], [2.51, 1.84, 10.14], [5.02, 5.52, 10.48], [2.66, 0.0, 10.57], [2.66, 3.68, 10.57], [0.25, 1.84, 10.63], [2.79, 5.52, 11.0], [4.21, 3.34, 11.64], [4.21, 0.34, 11.64], [1.57, 3.35, 12.11], [1.57, 0.33, 12.11], [0.11, 5.52, 12.73], [2.93, 1.84, 13.1], [0.0, 0.0, 13.16], [0.0, 3.68, 13.16], [2.38, 5.52, 13.22], [5.2, 1.84, 13.59], [3.75, 4.0, 14.22], [3.75, 7.04, 14.22], [1.1, 4.0, 14.68], [1.1, 7.04, 14.68], [2.54, 1.84, 15.31], [5.03, 5.52, 15.68], [2.65, 0.0, 15.74], [2.65, 3.68, 15.74], [0.28, 1.84, 15.8], [2.77, 5.52, 16.17], [4.21, 3.36, 16.81], [4.21, 0.32, 16.81], [1.56, 3.36, 17.26], [1.56, 0.32, 17.26], [0.11, 5.52, 17.9], [2.93, 1.84, 18.26], [0.0, 0.0, 18.33], [0.0, 3.68, 18.33], [2.38, 5.52, 18.39], [5.2, 1.84, 18.76], [3.75, 4.0, 19.4], [3.74, 7.04, 19.39], [1.1, 3.99, 19.88], [1.1, 7.05, 19.88], [2.51, 1.84, 20.51], [5.03, 5.51, 20.81], [2.66, 0.01, 20.92], [2.66, 3.68, 20.95], [0.28, 1.86, 20.94], [2.78, 5.52, 21.35], [4.23, 3.35, 21.95], [4.24, 0.32, 21.9], [1.57, 3.38, 22.56], [1.59, 0.31, 22.55], [0.19, 5.53, 23.05], [2.91, 1.86, 23.64], [5.26, 0.01, 23.37], [5.25, 3.68, 23.46], [2.46, 5.59, 23.56], [5.21, 1.82, 24.01], [3.72, 3.96, 24.43], [3.83, 7.12, 24.48], [2.22, 6.86, 35.81], [0.71, 3.19, 35.81], [4.87, 5.8, 36.11], [3.37, 2.12, 36.11], [3.49, 4.2, 34.08], [4.76, 0.52, 34.09], [0.95, 5.23, 34.04], [1.99, 1.55, 34.04], [2.11, 6.88, 32.13], [0.83, 3.2, 32.13], [4.63, 5.88, 32.14], [3.62, 2.2, 32.14], [3.49, 4.22, 30.21], [4.76, 0.52, 30.23], [0.96, 5.22, 30.24], [1.97, 1.54, 30.22], [2.11, 6.86, 28.3], [0.82, 3.26, 28.31], [4.66, 5.92, 28.24], [3.64, 2.15, 28.33], [3.45, 4.17, 26.5], [4.73, 0.55, 26.3], [0.93, 5.26, 26.22], [2.05, 1.61, 26.42]], "relaxed_positions_A": [[1.72, 3.55, 7.09], [1.72, 0.13, 7.09], [0.02, 5.52, 7.63], [2.77, 1.84, 7.93], [0.16, 7.31, 8.05], [0.16, 3.72, 8.05], [2.43, 5.52, 7.9], [5.1, 1.84, 8.12], [3.79, 3.95, 9.02], [3.79, 7.08, 9.02], [1.08, 3.96, 9.61], [1.08, 7.08, 9.61], [2.51, 1.84, 10.14], [5.02, 5.52, 10.48], [2.66, 0.0, 10.57], [2.66, 3.68, 10.57], [0.25, 1.84, 10.63], [2.79, 5.52, 11.0], [4.21, 3.34, 11.64], [4.21, 0.34, 11.64], [1.57, 3.35, 12.11], [1.57, 0.33, 12.11], [0.11, 5.52, 12.73], [2.93, 1.84, 13.1], [0.0, 0.0, 13.16], [0.0, 3.68, 13.16], [2.38, 5.52, 13.22], [5.2, 1.84, 13.59], [3.75, 4.0, 14.22], [3.75, 7.04, 14.22], [1.1, 4.0, 14.68], [1.1, 7.04, 14.68], [2.54, 1.84, 15.31], [5.03, 5.52, 15.68], [2.65, 0.0, 15.74], [2.65, 3.68, 15.74], [0.28, 1.84, 15.8], [2.77, 5.52, 16.17], [4.21, 3.36, 16.81], [4.21, 0.32, 16.81], [1.56, 3.36, 17.26], [1.56, 0.32, 17.26], [0.11, 5.52, 17.9], [2.93, 1.84, 18.26], [0.0, 0.0, 18.33], [0.0, 3.68, 18.33], [2.38, 5.52, 18.39], [5.2, 1.84, 18.76], [3.74, 4.0, 19.37], [3.74, 7.04, 19.36], [1.1, 3.99, 19.86], [1.1, 7.05, 19.86], [2.53, 1.84, 20.5], [5.02, 5.52, 20.82], [2.66, 0.01, 20.91], [2.66, 3.68, 20.94], [0.29, 1.86, 20.96], [2.77, 5.52, 21.34], [4.26, 3.42, 21.88], [4.25, 0.27, 21.87], [1.6, 3.39, 22.54], [1.62, 0.3, 22.53], [0.2, 5.52, 23.08], [2.9, 1.84, 23.68], [5.27, 0.03, 23.34], [5.24, 3.67, 23.39], [2.47, 5.59, 23.58], [5.2, 1.85, 23.81], [3.73, 3.92, 24.43], [3.87, 7.13, 24.49], [2.24, 6.72, 35.91], [0.73, 3.04, 35.91], [4.89, 5.66, 36.21], [3.39, 1.98, 36.21], [3.51, 4.06, 34.18], [4.78, 0.38, 34.19], [0.97, 5.09, 34.14], [2.0, 1.41, 34.14], [2.13, 6.74, 32.23], [0.85, 3.06, 32.23], [4.65, 5.73, 32.24], [3.64, 2.06, 32.24], [3.51, 4.05, 30.29], [4.77, 0.35, 30.3], [0.98, 5.07, 30.31], [1.99, 1.39, 30.3], [2.16, 6.72, 28.4], [0.85, 3.08, 28.37], [4.7, 5.72, 28.34], [3.63, 2.01, 28.37], [3.51, 4.01, 26.5], [4.7, 0.31, 26.39], [0.98, 5.09, 26.3], [1.99, 1.39, 26.44]], "largest_force_eV_per_A": 0.054}, "run_times": ["structure search with the learned potential PET-MAD and D3 (94 atoms): 363 s on 16 vCPUs (AMD EPYC).", "r²SCAN+rVV10 potentials and edges of a bulk crystal in our DFT code (20 atoms): 11 s on 16 vCPUs (AMD EPYC).", "HSE06 band edges of a bulk crystal in our DFT code (20 atoms): 8 s on 16 vCPUs (AMD EPYC).", "r²SCAN+rVV10 relaxation of a slab in our DFT code, 7 runs (24 to 94 atoms): 40 to 185 s each on 16 vCPUs (AMD EPYC, Intel Xeon).", "r²SCAN+rVV10 single point of a slab in our DFT code, 7 runs (24 to 94 atoms): 16 to 137 s each on 16 vCPUs (AMD EPYC, Intel Xeon)."]}